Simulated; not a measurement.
{"property": "cleavage", "host": "PbTe", "host_structure": "rock-salt", "plane": "(1 1 0)", "series": ["The cleavage of rock-salt PbTe", "The cleavage of rock-salt crystals on (1 1 0)"], "definition": "The work of separation is the energy to part the crystal at a cut, per unit area, and so is the sum of the two new faces' energies. The rigid one moves the two sides apart with no atom relaxed, and the traction is its slope with the opening. The cut is the one with the lowest relaxed work that was found in the plane's own cell, and the lowest work also counts any wider cell that was searched. Griffith's toughness is the stress intensity at which a sharp mode-I crack on this plane releases the lowest work, by anisotropic elasticity in plane strain. It is given as a range over the directions of the crack's front. It leaves out lattice trapping and plastic flow, so a ductile metal's real toughness is far higher. The z axis is the plane's normal, so a slab's upper face is (1 1 0).", "method": "r²SCAN in VASP 6.6.1 (a patched build), on 14 atoms that are 16.2 Å thick, in a cell of 4.62 × 6.54 Å, with about 12.5 Å of vacuum once they're apart. The learned potential PET-MAD ranked 2 cuts of the plane's own cell, and searched the lowest for other forms, in 36 relaxations from shakes and bursts of heat. It searched 3 doubled cells and the 2×2 one likewise, for reconstructions and stepped cuts, in 5054 more. r²SCAN then relaxed the starts that are listed, and every value and structure here is DFT's. No atom was added or removed, and a reconstruction of a longer period would be missed. Proposed forms in which a layer peels off were left out, since in a metastable crystal they begin another phase. So were clean faces on which the search's heat or hard shakes had put an atom on another element's site, or sunk one metal below another, which takes diffusion. The slab's middle, with 2 of its atoms, was held as in the crystal. The rest was relaxed on 16 k-points, and the energy is on 48 k-points, with Gaussian smearing of 0.1 eV and, where its faces differ, a dipole correction. A relaxation had that only if the slab has a gap and its two vacuum levels differ by over 1 eV. The closed cell has the same points in the plane, and its cut was opened by lengthening its third vector, with fewer points along that as it opens. All values are from plane waves to 600 eV and the PAW datasets Pb_d_GW and Te (but Pb_d in HSE06 and Te_GW in HSE06). Stresses were corrected for the basis's Pulay stress. Moments, parallel on each face, were tried on the atoms that lose bonds, in the rigid cut and in any low slab with a gap under 0.6 eV. A magnetic state is given if it's over 4 meV lower, so where moments are just setting in, a traction can be too high by a few per cent of the peak. PBEsol and r²SCAN+rVV10 repeated the key energies, and the traction at r²SCAN's peak, as single points on its structures, strained to their own lattices, but for r²SCAN+rVV10, which is on r²SCAN's. HSE06 repeated the relaxed work on the unstrained structures and 8 k-points, with r²SCAN's change to the finer mesh added. The other functionals had the starting moments of r²SCAN's magnetic states, and tried no others. Bader's charges are from critic2. Neighbours are listed out to 3.99 Å, or to 1.22 times the nearest one's distance if that is more, and gaps are those on the k-mesh. There is no spin–orbit coupling, zero-point motion or temperature.", "known_errors": "On the cases calculated so far, the main method missed its check against published measurements, most of them taken from abstracts or at second hand: Griffith's toughness was off by 31% (0.18 MPa√m) at the median of 37 measured planes of brittle crystals, and too low in 25, and the order was right in 92% of the pairs whose measurements differ by over 30%. The plane of lowest toughness was one that is seen to cleave most readily in 36 of 47 crystals. In a sample of planes, a finer k-mesh or a thicker slab moved the work by under 1%, but by 3% where a face reconstructs deeply. Single points in a second code, our DFT code, on the same structures gave most works within 2%, and all within about 4%. With dispersion a slab still attracts its images: twice the vacuum raised such functionals' works by up to 0.013 J/m², which is 3% of a layered crystal's. A harder search of the wider cells was then added wherever a wider form competes, except in metallic elements, but such a plane may have a still lower one. The traction is that of the cut of the lowest rigid work, and on the learned potential another cut's peak is over 10% lower in 4% of planes.", "doubts": ["Some of these results are doubtful; see the notes after them."], "rigid_work_of_separation_J_per_m2": {"r2SCAN": 0.951, "PBEsol": 0.984, "r2SCAN+rVV10": 1.209}, "relaxed_work_of_separation_J_per_m2": {"r2SCAN": 0.727, "PBEsol": 0.882, "r2SCAN+rVV10": 1.016, "HSE06": 0.653}, "relaxed_work_of_separation_in_a_wider_cell_J_per_m2": {"r2SCAN": 0.592, "PBEsol": 0.684, "r2SCAN+rVV10": 0.876, "HSE06": 0.499}, "agreement_on_the_lowest_work": "The methods span 0.377 J/m², or 57% of their mean size.", "peak_traction_GPa": {"r2SCAN": 5.49, "PBEsol": 6.1, "r2SCAN+rVV10": 6.21}, "agreement_on_the_traction": "The methods span 0.72 GPa, or 12% of their mean size.", "opening_at_the_peak_r2SCAN_ang": 0.66, "Griffith_toughness_r2SCAN_MPa_sqrt_m": [0.188, 0.21], "stiffness_along_the_normal_r2SCAN_GPa": 76, "cut": {"bonds_broken_in_the_cell": "4 Pb–Te of 3.27 Å", "outermost_atoms": "1 Pb + 1 Te on both faces", "gap_between_its_atomic_planes_ang": 2.31, "bonds_broken_per_nm2": 13.2, "rigid_work_per_broken_bond_r2SCAN_eV": 0.45}, "perfect_crystal_r2SCAN": {"space_group": "Fm-3m (225)", "conventional_cell_to_which_the_indices_refer": {"a_ang": 6.535}, "gap_eV": 1.09, "atoms": [{"element": "Pb", "neighbours_ang": "6 Te at 3.268", "bader_charge_e": 0.77}, {"element": "Te", "neighbours_ang": "6 Pb at 3.268", "bader_charge_e": -0.77}]}, "rigid_opening_r2SCAN": {"columns": ["opening_ang", "energy_J_per_m2", "traction_GPa", "gap_eV"], "rows": ["0 | 0.0 | 0.0 | 1.09", "0.15 | 0.021 | 2.61 | 1.1", "0.3 | 0.073 | 4.24 | 1.08", "0.45 | 0.144 | 5.12 | 1.05", "0.6 | 0.224 | 5.46 | 1.01", "0.66 | 0.257 | 5.49 | 0.99", "0.8 | 0.333 | 5.37 | 0.94", "1.05 | 0.46 | 4.78 | 0.84", "1.4 | 0.608 | 3.66 | 0.74", "1.9 | 0.754 | 2.27 | 0.65", "2.6 | 0.864 | 1.03 | 0.59", "3.6 | 0.924 | 0.32 | 0.57", "apart | 0.951 | – | 0.56"]}, "starts_on_the_coarser_mesh_r2SCAN": [{"start": "the rigid cut", "work_J_per_m2": 0.74}, {"start": "the potential's lowest", "work_J_per_m2": 0.73, "ended": "as the one given"}, {"start": "a shake of the best", "work_J_per_m2": 0.73}, {"start": "the potential's lowest", "cells": 2, "cut": "another, which is stepped", "work_J_per_m2": 0.59, "ended": "as the one given"}, {"start": "the potential's lowest", "cells": 2, "cut": "another, which is stepped", "work_J_per_m2": 0.68}, {"start": "a shake of the best", "cells": 2, "cut": "another, which is stepped", "work_J_per_m2": 0.59}], "relaxed_slab_r2SCAN": {"slab_gap_eV": 1.01, "ionisation_energy_of_the_highest_filled_level_which_may_be_a_surface_state_eV": {"upper_face": 4.57, "lower_face": 4.95}, "outermost_atoms_of_the_upper_face": [{"element": "Pb", "depth_ang": 0.0, "moved_outwards_ang": 0.56, "moved_sideways_ang": 2.42, "neighbours_ang": "3 Te at 3.053, 1 Pb at 3.787", "bader_charge_e": 0.66}, {"element": "Te", "depth_ang": 0.37, "moved_outwards_ang": 0.2, "moved_sideways_ang": 0.44, "neighbours_ang": "2 Pb at 3.055, 1 Pb at 3.407, 1 Pb at 3.541", "bader_charge_e": -0.72}], "outermost_atoms_of_the_lower_face": [{"element": "Te", "depth_ang": 0.0, "moved_outwards_ang": 0.06, "moved_sideways_ang": 0.01, "neighbours_ang": "1 Pb at 3.066, 2 Pb at 3.103, 1 Pb at 3.488", "bader_charge_e": -0.72}, {"element": "Pb", "depth_ang": 0.24, "moved_outwards_ang": -0.19, "moved_sideways_ang": 0.22, "neighbours_ang": "3 Te at 3.069, 1 Te at 3.488", "bader_charge_e": 0.7}, {"element": "Pb", "depth_ang": 2.07, "moved_outwards_ang": 0.3, "moved_sideways_ang": 0.07, "neighbours_ang": "2 Te at 3.103, 1 Te at 3.234, 1 Te at 3.312, 1 Te at 3.520, 1 Te at 3.531", "bader_charge_e": 0.74}, {"element": "Te", "depth_ang": 2.26, "moved_outwards_ang": 0.11, "moved_sideways_ang": 0.03, "neighbours_ang": "2 Pb at 3.070, 1 Pb at 3.234, 1 Pb at 3.312, 1 Pb at 3.439, 1 Pb at 3.456", "bader_charge_e": -0.72}], "structure": {"cell_ang": [[4.621, 0.0, 0.0], [0.0, 6.535, 0.0], [0.0, 0.0, 26.4]], "atoms_ang": ["Pb 4.613 6.751 6.516", "Te -0.008 -3.263 6.271", "Pb 6.928 9.868 8.341", "Te 2.301 0.026 8.529", "Pb 9.246 13.137 11.087", "Te 4.609 3.276 11.004", "Pb 11.553 16.338 13.182", "Te 6.932 6.535 13.182", "Pb 13.871 19.524 15.701", "Te 9.234 9.781 15.649", "Pb 16.216 22.862 17.833", "Te 11.551 13.077 17.832", "Pb 20.739 25.272 20.752", "Te 13.805 16.772 20.387"]}}, "slab_in_the_wider_cell_r2SCAN": {"cell": "6.54 × 9.24 Å", "sort": "a stepped cut, which shares the atoms otherwise between the sides", "slab_gap_eV": 1.39, "ionisation_energy_of_the_highest_filled_level_which_may_be_a_surface_state_eV": 4.93, "outermost_atoms_of_either_face": [{"element": "Te", "depth_ang": 0.0, "neighbours_ang": "1 Pb at 3.070, 1 Pb at 3.081, 1 Pb at 3.179, 1 Pb at 3.380", "bader_charge_e": -0.74}, {"element": "Pb", "depth_ang": 0.28, "neighbours_ang": "2 Te at 3.032, 1 Te at 3.179, 1 Te at 3.380", "bader_charge_e": 0.71}, {"element": "Te", "depth_ang": 2.23, "neighbours_ang": "1 Pb at 3.036, 1 Pb at 3.188, 1 Pb at 3.252, 1 Pb at 3.296, 1 Pb at 3.339", "bader_charge_e": -0.74}, {"element": "Pb", "depth_ang": 2.23, "neighbours_ang": "1 Te at 3.070, 1 Te at 3.095, 1 Te at 3.258, 1 Te at 3.290, 1 Te at 3.484", "bader_charge_e": 0.74}, {"element": "Pb", "depth_ang": 2.24, "neighbours_ang": "1 Te at 3.081, 1 Te at 3.096, 1 Te at 3.252, 1 Te at 3.296, 1 Te at 3.457", "bader_charge_e": 0.74}], "structure": {"cell_ang": [[0.0, 6.535, 0.0], [-9.242, 0.0, 0.0], [0.0, 0.0, 28.7]], "atoms_ang": ["Pb 4.619 -6.625 6.579", "Te 2.317 -6.537 8.544", "Pb 11.759 -9.821 8.533", "Te 4.623 -3.256 6.300", "Pb 6.742 -9.825 8.537", "Te 4.627 -9.799 10.797", "Pb 13.875 -13.070 10.731", "Te 6.941 -6.535 8.533", "Pb 9.220 -13.107 10.973", "Te 6.932 -13.071 13.182", "Pb 16.174 -16.338 13.182", "Te 9.233 -9.807 10.933", "Pb 11.553 -16.338 13.182", "Te 9.243 -16.338 15.492", "Pb 18.485 -19.606 15.492", "Te 11.553 -13.071 13.182", "Pb 13.864 -19.606 15.492", "Te 11.562 -19.602 17.741", "Pb 20.818 -22.837 17.701", "Te 13.864 -16.338 15.492", "Pb 16.163 -22.874 17.943", "Te 13.854 -22.874 20.141", "Pb 23.296 -26.119 20.138", "Te 16.169 -19.609 17.877", "Pb 18.279 -26.123 20.141", "Te 16.173 -26.153 22.374", "Pb 25.419 -29.319 22.095", "Te 18.479 -22.872 20.130"]}}, "notes_on_the_results": {"doubts": ["The narrow slab's relaxation reaches its held middle, whose bonds changed by up to 4.8% and whose forces reach 0.2 eV/Å. So a thicker slab may give a lower work."]}, "run_times": ["r²SCAN relaxation of the crystal, in VASP (2 atoms): 177 s on 16 vCPUs (AMD EPYC).", "a search of cuts and their faces on the learned potential PET-MAD (14 atoms): 96 s on 16 vCPUs (AMD EPYC).", "r²SCAN relaxation of a slab, in VASP, 6 runs (14 to 28 atoms): 720 to 2,795 s each on 16 vCPUs (AMD EPYC).", "r²SCAN relaxation of a slab, from a shake, in VASP, 2 runs (14 to 28 atoms): 882 to 3,535 s each on 16 vCPUs (AMD EPYC).", "r²SCAN single point of the closed cell, in VASP, 2 runs (14 atoms): 80 to 596 s each on 16 vCPUs (AMD EPYC).", "r²SCAN single point of a slab, in VASP, 7 runs (14 to 28 atoms): 154 to 3,258 s each on 16 vCPUs (AMD EPYC, Intel Xeon).", "r²SCAN single point of a partly opened cut, in VASP, 11 runs (14 atoms): 303 to 448 s each on 16 vCPUs (AMD EPYC, Intel Xeon).", "PBEsol relaxation of the crystal, in VASP (2 atoms): 54 s on 16 vCPUs (AMD EPYC).", "PBEsol single point of the closed cell, in VASP (14 atoms): 235 s on 16 vCPUs (Intel Xeon).", "PBEsol single point of a slab, in VASP, 4 runs (14 to 28 atoms): 250 to 1,792 s each on 16 vCPUs (AMD EPYC).", "PBEsol single point of a partly opened cut, in VASP (14 atoms): 344 s on 16 vCPUs (AMD EPYC).", "r²SCAN+rVV10 single point of the closed cell, in VASP (14 atoms): 276 s on 16 vCPUs (AMD EPYC).", "r²SCAN+rVV10 single point of a slab, in VASP, 4 runs (14 to 28 atoms): 559 to 1,873 s each on 16 vCPUs (AMD EPYC).", "r²SCAN+rVV10 single point of a partly opened cut, in VASP (14 atoms): 331 s on 16 vCPUs (AMD EPYC).", "HSE06 single point of the closed cell, in VASP (14 atoms): 565 s on 32 vCPUs (AMD EPYC).", "HSE06 single point of a slab, in VASP, 3 runs (14 to 28 atoms): 1,055 to 1,605 s each on 32 vCPUs (AMD EPYC, Intel Xeon).", "a search of faces in a wider cell on the learned potential PET-MAD, 8 runs (28 to 56 atoms): 424 to 3,426 s each on 16 vCPUs (AMD EPYC, Intel Xeon).", "r²SCAN phonons and stiffness of the unstrained crystal, in VASP (32 atoms): 3,332 s on 32 vCPUs (Intel Xeon)."]}